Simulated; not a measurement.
{"formula": "ScB12H12", "space_group": "C2/c", "property": "Bader charges", "method": {"name": "r²SCAN, with Bader's analysis of the density", "program": "our DFT code", "known_error": "In our tests on over 100 crystals, our DFT code's and VASP's mean charges of an element differed by 0.01 e in the median, and by about 0.3 e at most, in perchlorates, where our DFT code's match a calculation with all the electrons."}, "notes": ["Sites are numbered by element in the order of the structure's list, and are given only where an element's atoms differ by 0.05 e or more.", "A Bader charge is not an oxidation state: in a salt it's usually smaller, and in an alloy it also counts how the atoms share the space.", "Our own script averages the atoms' charges, and gives any maximum of the density on a bond between two like atoms of a non-metal or metalloid to those atoms.", "The remaining notes are on the crystal's structure and ground state.", "r²SCAN can choose the wrong magnetic order, or give one to a crystal that really has none."], "caution": "The crystal's structure or ground state is in some doubt; see the notes after the results.", "structure": {"cell": {"a": 6.516, "b": 12.027, "c": 12.059, "beta": 92.03}, "sites": [["Sc", "4e", 0, 0.1793, 0.25], ["B", "8f", 0.042, 0.1545, 0.8908], ["B", "8f", 0.0882, 0.0358, 0.807], ["B", "8f", 0.0901, 0.2739, 0.8073], ["B", "8f", 0.1636, 0.2276, 0.6748], ["B", "8f", 0.1667, 0.0809, 0.6732], ["B", "8f", 0.2438, 0.1547, 0.7962], ["H", "8f", 0.0746, 0.1548, -0.0117], ["H", "8f", 0.0822, 0.3419, 0.1672], ["H", "8f", 0.154, 0.0481, 0.3506], ["H", "8f", 0.1629, 0.3571, 0.8467], ["H", "8f", 0.2149, 0.2224, 0.3812], ["H", "8f", 0.2146, 0.4688, 0.3801]], "relaxed_in": "r²SCAN", "starting_structure": "a guess, made by putting other elements into another crystal's structure, and relaxing or resizing it with learned potentials"}, "values": {"mean_charges_e": {"Sc": 1.59, "B": 0.49, "H": -0.63}, "charges_of_unlike_sites_e": {"B1": 0.68, "B2": 0.4, "B3": 0.51, "B4": 0.36, "B5": 0.63, "B6": 0.4}, "mean_basin_volumes_Å3": {"Sc": 13.6, "B": 6.6, "H": 10.5}}, "ground_state": {"method": "r²SCAN", "program": "our DFT code", "energy_above_hull_meV_per_atom": 0, "magnetic_order": "antiferromagnetic"}, "notes_on_the_results": {"notes": ["The basins leave out 7% of the cell, where the density is under 0.001 electrons per bohr³.", "The remaining notes are on the crystal's structure and ground state.", "Without a U, the gap in r²SCAN of a compound with moments on an open d shell can be several times too narrow."]}, "run_times": {"this_property": ["Our DFT code, r²SCAN single point with Bader charges (50 atoms, 108 k-points, spin-polarised): 2.3 min on 16 vCPUs (Intel Xeon)."]}}